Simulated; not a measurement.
{"step": "AlH2(N(CH3)3)* → AlH2* + N(CH3)3*", "face": "Cu(111)", "method": "r²SCAN+rVV10 single points in two plane-wave PAW programs, our DFT code and VASP 6.6.1 (at 600 eV, mostly on its GW or hard potentials, with real-space projectors and from a rough start in RPBE), on a saddle and the minima on its two sides, as rev-vdW-DF2 made them from a learned potential's path. They share the slab of 64 atoms, the k-mesh and the smearing. Both values are without spin, so that they can be compared. rev-vdW-DF2 found no moment at the saddle, though r²SCAN may have a lower, magnetic state. The minima needn't be the lowest states of the reactants and products, and a star marks what is adsorbed. This tests the programs, and says nothing of the functional's own error.", "bonded": {"before": "Al to 3 Cu; H to 1 Cu", "top": "Al to 3 Cu; H to 1 Cu", "after": "Al to 3 Cu; H to 1 Cu"}, "top_above_the_minimum_before_it_eV": {"our DFT code": 0.833, "VASP": 0.839, "difference": "0.006 eV, 0.7% of their mean size"}, "top_above_the_minimum_after_it_eV": {"our DFT code": 0.198, "VASP": 0.202, "difference": "0.004 eV, 2.0% of their mean size"}, "run_times": ["r²SCAN+rVV10 single point on a slab in our DFT code, with a search for lower electronic states, 3 runs (80 atoms): 306 to 470 s each on 16 vCPUs (AMD EPYC, Intel Xeon)."]}